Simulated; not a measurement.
{"formula": "V3NiP4", "space_group": "Pm", "property": "magnetic ground state among collinear orders", "method": {"name": "r²SCAN", "program": "dft", "known_error": "On metals of V to Ni other than oxides and halides in our tests, it told rightly whether a magnet has a net moment or is an antiferromagnet in 82 of 96, made strong magnets' net moments 14% too large on average, and gave moments to 13 of 22 that have no magnetic order. Its competing phases and elements may have used any of our builds. Put on one zero, their energies agreed within 0.13 meV per atom in nine of ten, but about one magnetic run in fifty ended in another state."}, "notes": ["The moments are spins alone, and a site's is that within a sphere whose radius is about 0.4 of its atom's shortest bond.", "A label such as V1 counts that element's sites, in the structure's order.", "Moments that are too large can reverse the polarisation's sign, as they do in iron.", "In our tests r²SCAN made most magnetic metals' net moments too large, a few by over half. A weak moment can be several times too large, and even a large one may not be real."], "caution": "Some of these results are doubtful; see the notes after them.", "structure": {"cell": {"a": 5.363, "b": 3.239, "c": 6.098, "beta": 90.35}, "sites": [["V", "1a", 0, 0, 0], ["V", "1a", 0.4953, 0, 0.0854], ["V", "1b", 0.5055, 0.5, 0.4831], ["Ni", "1b", 0.0008, 0.5, 0.5884], ["P", "1a", 0.2913, 0, 0.7057], ["P", "1a", 0.8116, 0, 0.3611], ["P", "1b", 0.1948, 0.5, 0.2212], ["P", "1b", 0.6947, 0.5, 0.8546]], "relaxed_in": "r²SCAN", "starting_structure": "a guess, made by putting other elements into another crystal's structure, and relaxing or resizing it with learned potentials"}, "values": {"magnetic_order": "ferrimagnetic", "kind_of_order_is_decided_in_this_method": true, "net_moment_μB_per_formula_unit": 0.9, "magnetisation_T": 0.099, "site_moments_μB": {"V1": 0.74, "V2": -0.61, "V3": 0.64, "Ni": 0.05, "P1": -0.03, "P2": -0.03}, "spin_polarisation_at_fermi_level_percent": -28, "list_of_orders": [{"order": "the ground state's order (spins opposed in all of the V1–V2 pairs at 2.70 Å, all at 2.76 Å, all of the V2–V3 pairs at 2.92 Å, all at 4.01 Å, none of the V1–V3 pairs at 4.30 Å and none of the V1–V1 pairs at 6.10 Å)", "energy_meV_per_magnetic_atom": 0}, {"order": "spins opposed in all of the V1–V2 pairs at 2.70 Å, all at 2.76 Å, all of the V2–V3 pairs at 2.92 Å, none at 4.01 Å, none of the V1–V3 pairs at 4.30 Å and all of the V1–V1 pairs at 6.10 Å", "energy_meV_per_magnetic_atom": 4.9}, {"order": "spins opposed in all of the V1–V2 pairs at 2.70 Å, none at 2.76 Å, all of the V2–V3 pairs at 2.92 Å, none at 4.01 Å, half of the V1–V3 pairs at 4.30 Å and all of the V1–V1 pairs at 6.10 Å", "energy_meV_per_magnetic_atom": 7.6}]}, "ground_state": {"method": "r²SCAN", "program": "dft", "energy_above_hull_meV_per_atom": 64}, "notes_on_the_results": {"notes": ["By their coarse meshes of k-points, the list's energies can be several meV off.", "The polarisation is averaged over about 0.1 eV, and is negative since it favours the minority spin.", "Spins are opposed in all of the V1–V2 pairs at 2.70 Å and in all at 2.76 Å.", "This is the lowest state found from 23 collinear starts. The list's distances and energies, per V, are from rougher runs with fewer k-points, on the structure relaxed from parallel spins. Some spins of a parallel start turned over by themselves, so there is no relaxed parallel state to compare with. The list leaves out further states, from +8.0 up."]}}